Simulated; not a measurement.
{"formula": "CuAl3Se5", "space_group": "P1", "property": "lattice thermal conductivity", "of": {"temperature_K": 300}, "method": {"name": "the phonons' Boltzmann equation with three-phonon, four-phonon and isotope scattering, and wave-like tunnelling between branches, on forces from r²SCAN", "program": "The DFT code, phono3py 4.13 and FourPhonon 1.3, with our own scripts for the force constants", "known_error": "In our test of r²SCAN near 300 K on 44 crystals that are bonded in three dimensions, it lay typically 13% above single crystals' measured values and 50% above polycrystals', and one in ten was off by a factor of 2."}, "notes": ["The crystal is taken as perfectly ordered, and any mixing of its elements on one kind of site, as in a solid solution, would usually lower the conductivity, and greatly if their masses differ widely.", "The conductivity is a mean over directions, for the perfect lattice as it is at 0 K, whether or not that survives to this temperature.", "The force constants were fitted to the forces in 296 randomly displaced supercells, with Born charges found by perturbation theory with r²SCAN.", "The strongest bonds set the cubic forces' share, which says little of a loosely held atom.", "The carriers' medians are weighted by the heat that each mode carries, and that of the free path needn't be the product of the other two. These medians follow whichever modes still carry the heat, so more scattering can raise them.", "Branches are counted from the lowest at each wavevector.", "The phonons' mesh has 1,053 wavevectors, and a listed mode's share of the heat is that of all its equivalent wavevectors together. The modes nearest Γ also stand for the longer waves that the mesh misses, so their shares, and those of the lowest frequencies, depend on the mesh.", "Tunnelling between branches is in the conductivity, and is left out of the shares of the heat and of the medians.", "An element's sites are numbered in the order in which the structure lists them.", "Wavevectors q are in the reciprocal axes of the conventional cell.", "The remaining notes are on the crystal's structure and ground state.", "r²SCAN puts Cu's and Ag's filled d levels too high, so such a compound's gap is typically 0.6 to 1.1 eV too narrow, and can close."], "values": {"conductivity_W_per_m_K": 5.5, "conductivity_by_axis_W_per_m_K": {"a": 5.4, "b": 5.9, "c": 5.1}, "principal_conductivities_W_per_m_K": [4.9, 5.4, 6.1], "isotopically_pure_conductivity_W_per_m_K": 5.5, "conductivity_in_100_nm_grains_W_per_m_K": 2.4, "conductivity_by_axis_within_one_100_nm_grain_W_per_m_K": {"a": 2.3, "b": 2.6, "c": 2.2}, "frequency_below_which_heat_is_carried_in_100_nm_grains_cm-1": {"50%": 45, "90%": 108}, "percent_of_heat_by_the_lowest_three_branches_in_100_nm_grains": 80, "lattice_thermal_diffusivity_mm2_per_s": 3.4, "isochoric_heat_capacity_MJ_per_m3_K": 1.61, "heat_carriers": {"median_free_path_nm": 150, "median_speed_km_per_s": 2.6, "median_lifetime_ps": 55, "percent_of_heat_capacity_that_carries_half_the_heat": 0.43}, "frequency_below_which_heat_is_carried_cm-1": {"50%": 32, "90%": 59}, "percent_of_heat_by_frequency_cm-1": {"0 to 20": 21, "20 to 40": 46, "40 to 60": 24, "60 to 80": 2, "80 to 100": 2, "100 to 120": 2, "over 120": 3}, "percent_of_heat_by_branch": {"1": 42, "2": 31, "3": 18, "4": 1, "5": 1, "6": 1, "7 to 27": 6}, "modes_that_carry_the_most_heat": [{"branch": 1, "at": "q = (0, 1/9, 0)", "equivalent_wavevectors": 2, "frequency_cm-1": 14, "speed_km_per_s": 2.7, "lifetime_ps": 280, "percent_of_heat": 2.7}, {"branch": 3, "at": "q = (1/13, 0, 0)", "equivalent_wavevectors": 2, "frequency_cm-1": 24, "speed_km_per_s": 4.5, "lifetime_ps": 110, "percent_of_heat": 2.5}, {"branch": 1, "at": "q = (1/13, 0, 0)", "equivalent_wavevectors": 2, "frequency_cm-1": 12, "speed_km_per_s": 2.6, "lifetime_ps": 310, "percent_of_heat": 2.4}, {"branch": 1, "at": "q = (1/13, 0, 1/9)", "equivalent_wavevectors": 2, "frequency_cm-1": 14, "speed_km_per_s": 2.3, "lifetime_ps": 310, "percent_of_heat": 2.0}, {"branch": 3, "at": "q = (0, 1/9, 0)", "equivalent_wavevectors": 2, "frequency_cm-1": 27, "speed_km_per_s": 4.4, "lifetime_ps": 82, "percent_of_heat": 2.0}, {"branch": 2, "at": "q = (1/13, 0, 1/9)", "equivalent_wavevectors": 2, "frequency_cm-1": 17, "speed_km_per_s": 3.0, "lifetime_ps": 180, "percent_of_heat": 2.0}, {"branch": 1, "at": "q = (0, 0, 1/9)", "equivalent_wavevectors": 2, "frequency_cm-1": 13, "speed_km_per_s": 2.6, "lifetime_ps": 220, "percent_of_heat": 1.9}, {"branch": 2, "at": "q = (1/13, 0, 0)", "equivalent_wavevectors": 2, "frequency_cm-1": 16, "speed_km_per_s": 3.3, "lifetime_ps": 150, "percent_of_heat": 1.9}], "heat_capacity_weighted_anharmonic_linewidth_percent_of_frequency": 1.6, "cubic_forces_at_classical_thermal_displacements_percent_of_harmonic": 18, "four_phonon_percent_of_heat_carrying_phonons_scattering": 9, "tunnelling_percent_of_conductivity": 2}, "structure": {"cell": {"a": 5.534, "b": 6.728, "c": 6.799, "alpha": 79.7, "beta": 65.99, "gamma": 65.78}, "sites": [["Cu", "1a", 0, 0, 0], ["Al", "1a", 0.2342, 0.2025, 0.4084], ["Al", "1a", 0.6225, 0.5901, 0.1995], ["Al", "1a", 0.7956, 0.8021, 0.6193], ["Se", "1a", 0.1613, 0.9018, 0.3084], ["Se", "1a", 0.3631, 0.1087, 0.713], ["Se", "1a", 0.5522, 0.3072, 0.0952], ["Se", "1a", 0.7592, 0.4923, 0.5127], ["Se", "1a", 0.97, 0.6861, 0.9027]], "relaxed_in": "r²SCAN", "starting_structure": "a guess, made by putting other elements into another crystal's structure, and relaxing or resizing it with learned potentials"}, "ground_state": {"method": "r²SCAN", "program": "dft", "energy_above_hull_meV_per_atom": 2, "magnetic_order": "none"}, "notes_on_the_results": {"notes": ["The direction of the lowest principal value lies 16° from the normal to a and b.", "The conductivity would be 11% higher without four-phonon scattering, and unchanged in the relaxation-time approximation.", "Our own correction for the longest sound waves, which phono3py's mesh samples poorly, gives 17% of the conductivity.", "The grains' walls are taken to scatter every phonon. The conductivity in grains includes 0.10 W/(m K) of tunnelling, which was calculated again with the walls' scattering added to the modes' widths. The values by axis within one grain include tunnelling.", "By the fitted force constants, the lowest optical mode at Γ is 77 cm⁻¹, with 56% of its kinetic energy on Se (25% on Se5) and 38% on Cu; and the lowest mode of the waves that double the cell, at q = (0, 0, 1/2), is 49 cm⁻¹, with 67% of its kinetic energy on Se (22% on Se3 and 19% on Se1), 20% on Cu and 14% on Al. A mode can be low because its atoms are heavy, so these shares needn't show which atom is held most loosely.", "A separate calculation of its harmonic spectrum, by frozen waves, found no imaginary mode at its own wavevectors."]}, "run_times": {"this_property": ["Drawing of randomly displaced supercells: 2 s on 4 vCPUs (AMD EPYC).", "r²SCAN single point, 152 runs: from 7 s (45 atoms, 6 k-points) to 49 s (45 atoms, 3×3×3 k-mesh) on 16 vCPUs, summing to 31 min.", "r²SCAN single point, 148 runs: from 12 s (27 atoms, 2×2×2 k-mesh) to 29 s (36 atoms, 9 k-points) on 4 vCPUs (AMD EPYC), summing to 50 min.", "r²SCAN DFPT permittivity and Born charges with their ground state (9 atoms, 80 k-points, further k-points of its own for the field's response): 35 s on 16 vCPUs (AMD EPYC).", "phono3py and FourPhonon, phonon Boltzmann transport with three-phonon scattering and randomly sampled four-phonon processes, after a fit of force constants to given forces (9 atoms, 1,053 three-phonon q-points): 14 min on 16 vCPUs (Intel Xeon).", "Together these used 15 vCPU-hours."]}}